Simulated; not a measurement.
{"formula": "Sc2Ni3RhSi4", "space_group": "P-4m2", "property": "orbital make-up of the electronic states", "method": {"name": "r²SCAN, with Löwdin's projections of the states", "program": "our DFT code", "known_error": "In our tests on 61 crystals, our DFT code and VASP agreed within 0.05 eV on a centre and 1 point on a share nine times in ten, but another choice of orbitals often changes a share by 10 to 60% of itself, and typically moves a centre by 0.1 eV, or by 0.3 for an early metal's d and 0.7 for a metal's p."}, "notes": ["Our DFT code projects the states on free atoms' orbitals, made orthogonal by Löwdin's method, and our own script averages over energy, so counts and shares are approximate.", "A shell's centre is the mean energy of the middle 80% of its filled states, over all its element's atoms, and its marks are the means around their 10% and 90% points. Its count includes its share of the bonds, so a formally empty shell has one too.", "Energies are from the Fermi level, and states are counted down to −12 eV, or −17 for Sc 3d and Si 3p. A shell may have gaps between its marks, so its centre is a mean and needn't be a level. Weight in a distant band can pull a mark far out, and the centre too.", "Densities of states are of both spins, and are converged to about 5%, except beside narrow peaks and in dips. Those at the Fermi level are averaged over about 0.1 eV, so beside a steep edge they take in its tail.", "The rest of the states lies in shells that aren't named, such as most elements' outer s, or in no orbital, as between the atoms. Most metals' empty p shells aren't projected on, so their neighbours' counts and shares take in part of that weight.", "The d shell of Sc is wide enough to take in part of the neighbours' states, so its weight in the filled states and at the Fermi level can be too high."], "structure": {"cell": {"a": 3.809, "c": 9.63}, "sites": [["Sc", "2g", 0, 0.5, 0.259], ["Ni", "1a", 0, 0, 0], ["Ni", "2g", 0, 0.5, 0.6284], ["Rh", "1b", 0.5, 0.5, 0], ["Si", "1c", 0.5, 0.5, 0.5], ["Si", "1d", 0, 0, 0.5], ["Si", "2g", 0, 0.5, 0.8584]], "relaxed_in": "r²SCAN", "starting_structure": "a guess, made by putting other elements into another crystal's structure, and relaxing or resizing it with learned potentials"}, "values": {"filled_shells": {"Sc 3d": {"electrons_per_atom": 1.9, "centre_eV": -2.35, "lower_mark_eV": -6.8, "upper_mark_eV": -0.3}, "Ni 3d": {"electrons_per_atom": 8.9, "centre_eV": -2.75, "lower_mark_eV": -4.5, "upper_mark_eV": -1.4}, "Rh 4d": {"electrons_per_atom": 8.4, "centre_eV": -3.63, "lower_mark_eV": -5.8, "upper_mark_eV": -1.6}, "Si 3p": {"electrons_per_atom": 3.0, "centre_eV": -4.1, "lower_mark_eV": -7.5, "upper_mark_eV": -1.0}}, "states_at_the_fermi_level_per_eV_per_atom": 0.4, "mean_states_per_eV_per_atom_in_ranges_from_the_fermi_level": {"−1.5 to 0 eV": 0.51, "−0.3 to 0 eV": 0.38, "0 to 0.3 eV": 0.43, "0 to 1.5 eV": 0.45}, "shares_at_the_fermi_level_percent": {"Sc 3d": 32, "Si 3p": 24, "Ni 3d": 23, "Rh 4d": 10, "the rest": 10}, "states_at_the_fermi_level_per_eV_per_atom_of_its_element": {"Sc 3d": 0.64, "Ni 3d": 0.3, "Rh 4d": 0.41, "Si 3p": 0.24}}, "ground_state": {"method": "r²SCAN", "program": "our DFT code", "energy_above_hull_meV_per_atom": 0, "magnetic_order": "none"}, "notes_on_the_results": {"notes": ["Within 1.5 eV of the Fermi level the density of states, per eV and atom and averaged over about 0.1 eV, is highest (0.72) at −1.20 eV. Within 1.5 eV of the Fermi level it is lowest (0.29) at the upper end of that range."]}, "run_times": {"this_property": ["Our DFT code, r²SCAN single point with density of states (10 atoms, 324 k-points, 2,023-point k-mesh for the density of states): 24 s on 16 vCPUs (AMD EPYC)."]}}